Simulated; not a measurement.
{"material": "P6₃/mmc Tl(10-10) on I4/mmm Ba₂HfS₄(001)", "family": "metals on semiconductors and insulators", "design": {"substrate": "Ba2HfS4", "film": "Tl", "fit": 1}, "method": "One abrupt interface between two stoichiometric slabs in vacuum, at 0 K, with the film strained to the substrate. Indices are on the axes of each space group's standard setting. Each crystal was relaxed beforehand in r²SCAN+rVV10 in VASP. The learned potential PET-MAD ranked its faces and endings, and with D3 chose the arrangement, and but for magnetic metals and some other magnets set the film's thinning and inner displacements and each slab's far face, which DFT holds as they are. r²SCAN+rVV10 in our DFT code (PAW, 480 eV, dipole correction) relaxed up to 6 Å on each side of the interface, and the same atoms of each slab alone, for up to three pairs of endings. The values are those of the pair with the highest work of separation less the cost of its two cuts, which is the potential's less what the bare slabs gain in DFT. Band edges are those of the unstrained bulk crystals in HSE06, plus any spin–orbit shift from r²SCAN in VASP, lined up by the atoms' potentials in each slab's middle, and followed to the interface along any field there.", "check_against_measurements": {"summary": "The barriers were compared with published measurements on 249 pairs, whatever face was measured and with a pair's two barriers related by its measured gap, and were 0.45 eV off for electrons and 0.53 for holes (root mean square), with the largest misses on wide gaps. Their differences between two substrates under one metal beat predicting none, though for electrons only narrowly without the gaps of over 5 eV, but those between two metals on one substrate didn't: they were 0.44 eV off against 0.38, though 70% of those measured at 0.2 eV or more had the right sign. The works were compared with those of 62 pairs, mostly from liquid drops on ceramics or glass and then raised by 28% (the median by which the solid metals' calculated surface energies exceed their liquids' measured surface tensions), and were 0.76 J/m² too high on average, most of all on nitrides, SiC and diamond, and their differences were worse than predicting none (1.04 against 0.54 J/m²). The dipole is unchecked. Where two metals' barriers were calculated to differ by 0.65 eV or more, the measured difference was typically a third of that, so a ranking of metals is the calculation's, and may not hold in real contacts. The 25 electron barriers that were calculated at 0.6 eV or less, with 1.5 eV or more for holes, were 0.5 eV too low on average. About a fifth of the library was added after this comparison: most of its magnets, ordered alloys and semimetals, every crystal of over 24 atoms, and those with Pr, Nd or a noble gas. Eleven electron barriers with those metals, seven of them Cr's, were then 0.77 eV off, or 0.43 without Cr on BN, which was 2.2 eV too low. Three more were stopped unfinished.", "properties": {"electron barrier": {"bar": "missed, with an error in a change of substrate of 0.63 eV, against a bar of 0.40 and 1.31 for predicting no change", "least_change_taken_as_resolved": "0.65 eV"}, "hole barrier": {"bar": "missed, with an error in a change of substrate of 0.80 eV, against a bar of 0.40 and 1.71 for predicting no change", "least_change_taken_as_resolved": "0.8 eV"}}, "failed": {"a barrier's change between two metals on one substrate": "an error of 0.44 eV, against a bar of 0.40 and 0.38 for predicting no change", "work of separation": "an error in a change of 1.04 J/m², against a bar of 0.45 and 0.54 for predicting no change"}}, "known_limit": "Against measurements of liquid metals on crystals with a gap, this method's works of separation did worse than predicting no change. They are those of ideal, clean faces, and can be many times the measured ones, above all on diamond, SiC and nitrides. Our DFT code often warns that a k-mesh, which is shifted off Γ, lacks the crystal's symmetry. For 107 bulk crystals with that warning, the HSE06 gaps were within 0.1 eV of VASP's. Its effect on the slabs is untested.", "warnings": ["Nothing tests how far the two crystals would react in time, or whether this interface could be grown. Other faces, endings or oxygen contents can give very different values."], "caution": "Some of these results are doubtful; see the notes after them.", "substrate": {"formula": "Ba2HfS4", "space_group": "I4/mmm", "lattice_lengths_A": [4.922, 4.922, 15.737], "face": "(001)", "cells_in_the_ending": 1, "outer_planes_before_relaxing": "S, Ba at 0.3 Å, HfS₂ at 2.6 Å", "on_the_relaxed_bare_face": "each element's outermost atom lies at a depth of 0.0 Å for S, 0.4 Å for Ba and 2.5 Å for Hf", "hse06_gap_eV": 1.62, "r2scan_rvv10_gap_without_spin_orbit_coupling_eV": 1.15, "spin_orbit_coupling_included": true, "bare_ionisation_energy_eV": 4.9, "bare_electron_affinity_eV": 3.28}, "film": {"formula": "Tl", "space_group": "P6_3/mmc", "lattice_lengths_A": [3.499, 3.499, 5.533], "face": "(10-10)", "cells_in_the_ending": 1, "outer_planes_before_relaxing": "Tl, Tl at 1.0 Å", "note": "The lattice lengths are the unstrained crystal's, and the bare levels the strained film's.", "bare_work_function_eV": 3.69}, "fit": "6 cells of Tl(10-10) on 5 of Ba₂HfS₄(001), with [0001] along [2-10], in 121.1 Å² and 153 atoms; the film is strained by +4.9% and −0.5% in the plane and −3.4% along its normal", "values": {"electron_barrier_eV": -0.02, "hole_barrier_eV": 1.65, "work_of_separation_J_per_m2": 0.48, "shortest_distance_across_A": 2.98, "interface_dipole_eV": 0.44}, "standard_errors": {"electron_barrier_eV": 0.2, "hole_barrier_eV": 0.2, "interface_dipole_eV": 0.2}, "definitions": {"electron_barrier_eV": "The substrate's conduction edge less the Fermi level.", "hole_barrier_eV": "The Fermi level less the substrate's valence edge.", "work_of_separation_J_per_m2": "The energy to part the interface into two relaxed slabs, with the film still strained.", "shortest_distance_across_A": "The shortest distance between an atom of the substrate and one of the film.", "interface_dipole_eV": "How far joining raises the film's levels against the substrate's, from where a common vacuum level puts them.", "standard_errors": "Rough allowances for tied endings, a field in a slab, charge in r²SCAN's bands or a semimetal's gap on the k-mesh. They aren't statistical, and leave out the method's own error."}, "search": ["the learned potential PET-MAD, with D3's dispersion, relaxed 32 placings, and has a work of separation of 0.53 J/m² for this one", "Ba₂HfS₄ ends, before relaxing and in one cell of its face, in S, Ba at 0.3 Å, HfS₂ at 2.6 Å", "Tl ends, before relaxing and in one cell of its face, in Tl, Tl at 1.0 Å"], "other_endings": [], "bonding": "shortest distance across 2.98 Å (Tl–S, the film's atom first); contacts within 1.17 times their covalent radii and 0.7 Å of both atoms' shortest: Tl–Ba 7.4 per nm² at 3.49–4.11 Å", "structure": {"cell_A": [[4.922, 9.844, 0.0], [-9.844, 4.922, 0.0], [0.0, 0.0, 46.08]], "symbols": "S Ba Hf S S Ba S S Ba Hf S S Ba S S Ba Hf S S Ba S S Ba Hf S S Ba S S Ba Hf S S Ba S S Ba Hf S S Ba S S Ba Hf S S Ba S S Ba Hf S S Ba S S Ba Hf S S Ba S S Ba Hf S S Ba S S Ba Hf S S Ba S S Ba Hf S S Ba S S Ba Hf S S Ba S S Ba Hf S S Ba S S Ba Hf S S Ba S Tl Tl Tl Tl Tl Tl Tl Tl Tl Tl Tl Tl Tl Tl Tl Tl Tl Tl Tl Tl Tl Tl Tl Tl Tl Tl Tl Tl Tl Tl Tl Tl Tl Tl Tl Tl Tl Tl Tl Tl Tl Tl Tl Tl Tl Tl Tl Tl", "substrate_atoms": 105, "positions_from_the_learned_potential_A": [[-0.0, 9.84, 6.63], [-2.46, 7.38, 7.05], [0.0, 9.84, 9.15], [-2.46, 9.84, 9.19], [0.0, 7.38, 9.19], [-2.46, 7.38, 11.42], [-0.0, 9.84, 11.74], [-2.46, 7.38, 14.5], [-0.0, 9.84, 14.82], [-2.46, 7.38, 17.05], [-0.0, 7.38, 17.05], [-2.46, 9.84, 17.05], [-4.92, 4.92, 19.29], [-2.46, 7.38, 19.61], [-0.0, 9.84, 22.37], [-2.46, 7.38, 22.68], [-4.92, 4.92, 24.88], [-2.46, 4.91, 24.95], [-4.92, 7.38, 24.92], [-2.54, 7.34, 27.07], [-4.92, 4.93, 27.5], [-4.93, 4.92, 6.63], [-2.46, 12.3, 7.05], [-4.92, 4.92, 9.15], [-7.38, 4.92, 9.19], [-4.92, 2.46, 9.19], [-2.46, 12.31, 11.42], [-4.92, 4.92, 11.74], [-2.46, 12.31, 14.5], [-4.92, 4.92, 14.82], [-2.46, 12.31, 17.05], [-0.0, 12.31, 17.05], [-7.38, 4.92, 17.05], [-4.92, 9.84, 19.29], [-2.46, 12.31, 19.61], [-4.92, 4.92, 22.37], [-2.46, 12.31, 22.68], [-4.92, 9.85, 24.89], [-2.46, 9.84, 24.99], [-4.89, 12.3, 24.97], [-2.38, 12.36, 27.07], [-5.0, 9.78, 27.49], [-4.93, 9.84, 6.63], [-7.38, 7.38, 7.05], [-4.92, 9.84, 9.15], [-7.38, 9.84, 9.19], [-4.92, 7.38, 9.19], [-7.38, 7.38, 11.42], [-4.92, 9.84, 11.74], [-7.38, 7.38, 14.5], [-4.92, 9.84, 14.82], [-7.38, 7.38, 17.05], [-4.92, 7.38, 17.05], [2.46, 4.92, 17.05], [-9.84, 4.92, 19.29], [-7.38, 7.38, 19.61], [-4.92, 9.84, 22.37], [-7.38, 7.38, 22.68], [-4.92, 14.76, 24.9], [-7.38, 4.92, 24.94], [0.0, 2.46, 24.91], [-7.41, 7.44, 27.02], [-0.02, 0.04, 27.48], [4.92, 9.84, 6.63], [2.46, 7.38, 7.05], [-4.92, 14.76, 9.15], [2.46, 9.84, 9.19], [-4.92, 12.3, 9.19], [2.46, 7.38, 11.42], [4.92, 9.84, 11.74], [2.46, 7.38, 14.5], [4.92, 9.84, 14.82], [2.46, 7.38, 17.05], [-4.92, 12.31, 17.05], [2.46, 9.84, 17.05], [0.0, 4.92, 19.29], [2.46, 7.38, 19.61], [4.92, 9.84, 22.37], [2.46, 7.38, 22.68], [-0.0, 4.92, 24.9], [2.46, 4.94, 24.9], [-0.03, 7.38, 24.97], [2.46, 7.38, 27.06], [0.03, 4.88, 27.48], [-0.0, 4.92, 6.63], [-2.46, 2.46, 7.05], [0.0, 4.92, 9.15], [-2.46, 4.92, 9.19], [0.0, 2.46, 9.19], [-2.46, 2.46, 11.42], [-0.0, 4.92, 11.74], [-2.46, 2.46, 14.5], [-0.0, 4.92, 14.82], [-2.46, 2.46, 17.05], [-0.0, 2.46, 17.05], [-2.46, 4.92, 17.05], [0.0, 9.84, 19.29], [-2.46, 2.46, 19.61], [-0.0, 4.92, 22.37], [-2.46, 2.46, 22.68], [-0.0, 9.84, 24.89], [2.46, 9.82, 24.91], [-4.92, 2.46, 24.92], [-2.44, 2.41, 27.02], [0.08, 9.91, 27.49], [-2.8, 13.15, 39.45], [-5.67, 11.51, 38.85], [-1.16, 12.32, 36.55], [-4.03, 10.69, 35.92], [-2.83, 13.16, 33.63], [-5.62, 11.44, 33.18], [-1.17, 12.24, 30.87], [-4.11, 10.6, 30.14], [-5.26, 8.23, 39.45], [-8.13, 6.59, 38.85], [-3.62, 7.4, 36.55], [-6.49, 5.76, 35.92], [-5.31, 8.2, 33.68], [-8.16, 6.56, 33.11], [-3.66, 7.44, 30.87], [-6.44, 5.62, 30.23], [0.48, 11.51, 39.45], [-2.39, 9.87, 38.85], [2.12, 10.68, 36.55], [-0.75, 9.05, 35.92], [0.52, 11.51, 33.69], [-2.39, 9.86, 33.13], [2.06, 10.72, 30.72], [-0.73, 9.07, 30.15], [-1.98, 6.59, 39.45], [-4.85, 4.95, 38.85], [-0.34, 5.76, 36.55], [-3.21, 4.12, 35.92], [-1.99, 6.55, 33.63], [-4.86, 4.92, 33.12], [-0.35, 5.75, 30.35], [-3.32, 4.22, 30.22], [3.76, 9.87, 39.45], [0.89, 8.23, 38.85], [-4.44, 13.97, 36.55], [2.54, 7.41, 35.92], [3.77, 9.83, 33.56], [0.82, 8.25, 33.18], [-4.49, 13.93, 30.34], [2.51, 7.38, 30.65], [1.3, 4.95, 39.45], [-1.57, 3.31, 38.85], [-6.9, 9.04, 36.55], [0.07, 2.48, 35.92], [1.27, 4.96, 33.56], [-1.55, 3.31, 33.11], [-6.91, 8.96, 30.71], [0.04, 2.46, 30.27]], "relaxed_positions_A": [[-0.0, 9.84, 6.63], [-2.46, 7.38, 7.05], [0.0, 9.84, 9.15], [-2.46, 9.84, 9.19], [0.0, 7.38, 9.19], [-2.46, 7.38, 11.42], [0.0, 9.84, 11.74], [-2.46, 7.38, 14.5], [0.0, 9.84, 14.82], [-2.46, 7.38, 17.05], [0.0, 7.38, 17.05], [-2.46, 9.84, 17.05], [-4.92, 4.92, 19.29], [-2.46, 7.38, 19.61], [0.0, 9.84, 22.37], [-2.46, 7.38, 22.68], [-4.92, 4.92, 24.92], [-2.46, 4.91, 24.94], [-4.92, 7.38, 24.9], [-2.52, 7.33, 27.16], [-4.92, 4.92, 27.47], [-4.93, 4.92, 6.63], [-2.46, 12.3, 7.05], [-4.92, 4.92, 9.15], [-7.38, 4.92, 9.19], [-4.92, 2.46, 9.19], [-2.46, 12.31, 11.42], [-4.92, 4.92, 11.74], [-2.46, 12.31, 14.5], [-4.92, 4.92, 14.82], [-2.46, 12.31, 17.05], [0.0, 12.31, 17.05], [-7.38, 4.92, 17.05], [-4.92, 9.84, 19.29], [-2.46, 12.31, 19.61], [-4.92, 4.92, 22.37], [-2.46, 12.31, 22.68], [-4.92, 9.84, 24.93], [-2.46, 9.84, 24.99], [-4.89, 12.3, 24.95], [-2.39, 12.36, 27.16], [-5.01, 9.74, 27.47], [-4.93, 9.84, 6.63], [-7.38, 7.38, 7.05], [-4.92, 9.84, 9.15], [-7.38, 9.84, 9.19], [-4.92, 7.38, 9.19], [-7.38, 7.38, 11.42], [-4.92, 9.84, 11.74], [-7.38, 7.38, 14.5], [-4.92, 9.84, 14.82], [-7.38, 7.38, 17.05], [-4.92, 7.38, 17.05], [2.46, 4.92, 17.05], [-9.84, 4.92, 19.29], [-7.38, 7.38, 19.61], [-4.92, 9.84, 22.37], [-7.38, 7.38, 22.68], [-4.92, 14.76, 24.95], [-7.38, 4.93, 24.94], [-0.0, 2.46, 24.93], [-7.4, 7.44, 27.1], [-0.02, -0.01, 27.49], [4.92, 9.84, 6.63], [2.46, 7.38, 7.05], [-4.92, 14.76, 9.15], [2.46, 9.84, 9.19], [-4.92, 12.3, 9.19], [2.46, 7.38, 11.42], [4.92, 9.84, 11.74], [2.46, 7.38, 14.5], [4.92, 9.84, 14.82], [2.46, 7.38, 17.05], [-4.92, 12.31, 17.05], [2.46, 9.84, 17.05], [0.0, 4.92, 19.29], [2.46, 7.38, 19.61], [4.92, 9.84, 22.37], [2.46, 7.38, 22.68], [-0.0, 4.93, 24.94], [2.46, 4.94, 24.89], [-0.03, 7.39, 24.95], [2.46, 7.38, 27.08], [0.03, 4.93, 27.49], [-0.0, 4.92, 6.63], [-2.46, 2.46, 7.05], [0.0, 4.92, 9.15], [-2.46, 4.92, 9.19], [0.0, 2.46, 9.19], [-2.46, 2.46, 11.42], [0.0, 4.92, 11.74], [-2.46, 2.46, 14.5], [0.0, 4.92, 14.82], [-2.46, 2.46, 17.05], [0.0, 2.46, 17.05], [-2.46, 4.92, 17.05], [0.0, 9.84, 19.29], [-2.46, 2.46, 19.61], [0.0, 4.92, 22.37], [-2.46, 2.46, 22.68], [-0.0, 9.85, 24.92], [2.46, 9.83, 24.89], [-4.93, 2.46, 24.9], [-2.44, 2.4, 27.1], [0.09, 9.95, 27.46], [-2.81, 13.13, 39.48], [-5.69, 11.49, 38.88], [-1.18, 12.3, 36.58], [-4.04, 10.66, 35.95], [-2.83, 13.16, 33.69], [-5.63, 11.46, 33.13], [-1.09, 12.24, 30.93], [-4.09, 10.66, 30.16], [-5.27, 8.21, 39.48], [-8.15, 6.57, 38.88], [-3.64, 7.38, 36.58], [-6.5, 5.74, 35.95], [-5.32, 8.17, 33.79], [-8.18, 6.56, 33.01], [-3.73, 7.46, 30.94], [-6.46, 5.62, 30.19], [0.47, 11.49, 39.48], [-2.41, 9.85, 38.88], [2.1, 10.66, 36.58], [-0.76, 9.02, 35.95], [0.5, 11.53, 33.79], [-2.41, 9.85, 33.06], [2.08, 10.69, 30.87], [-0.74, 9.02, 30.17], [-1.99, 6.57, 39.48], [-4.87, 4.93, 38.88], [-0.36, 5.74, 36.58], [-3.22, 4.1, 35.95], [-1.98, 6.54, 33.69], [-4.87, 4.92, 33.05], [-0.32, 5.72, 30.63], [-3.29, 4.24, 30.19], [3.75, 9.85, 39.48], [0.88, 8.21, 38.88], [-4.46, 13.94, 36.58], [2.52, 7.38, 35.95], [3.75, 9.84, 33.7], [0.83, 8.23, 33.14], [-4.5, 13.97, 30.62], [2.51, 7.38, 30.57], [1.29, 4.93, 39.48], [-1.58, 3.29, 38.88], [-6.92, 9.02, 36.58], [0.06, 2.46, 35.95], [1.28, 4.93, 33.71], [-1.56, 3.3, 33.01], [-6.9, 9.0, 30.87], [0.04, 2.46, 30.13]], "largest_force_eV_per_A": 0.026}, "notes_on_the_results": {"warnings": ["The Fermi level has reached r²SCAN's own conduction band, whose carriers hold it back, so the barriers are less sure. The edges are read just behind the relaxed atoms.", "A negative barrier's size isn't reliable, since the edges were corrected after the charge had settled, and the k-mesh misses the band's extremum. It means that there is little or no barrier, and that the other is about the gap."]}, "run_times": ["structure search with the learned potential PET-MAD and D3 (153 atoms): 135 s on 16 vCPUs (AMD EPYC).", "r²SCAN+rVV10 potentials and edges of a bulk crystal in our DFT code (7 atoms): 10 s on 16 vCPUs (AMD EPYC).", "HSE06 band edges of a bulk crystal in our DFT code (7 atoms): 9 s on 16 vCPUs (AMD EPYC).", "r²SCAN+rVV10 relaxation of a slab in our DFT code, 3 runs (48 to 153 atoms): 100 to 530 s each on 16 vCPUs (Intel Xeon).", "r²SCAN+rVV10 single point of a slab in our DFT code (153 atoms): 703 s on 60 vCPUs (Intel Xeon).", "r²SCAN+rVV10 single point of a slab in our DFT code, 2 runs (48 to 105 atoms): 49 to 171 s each on 16 vCPUs (AMD EPYC)."]}